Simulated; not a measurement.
{"subject": "Diffusion of H along the coincidence interface of Ru(0001) with β-Si3N4(0001)", "series": ["Solutes and the host's own atoms diffusing along the coincidence interface of Ru(0001) with β-Si3N4(0001), in which the moving element changes", "Diffusion of H along interfaces of Ru (hcp), in which the liner or cap changes"], "method": "Plane-wave PAW r²SCAN, at a cutoff of 510 eV, with no spin–orbit coupling, zero-point energy, tunnelling or entropy. The periodic cell has 318 sites and one defect, 13.5 Å from its images. Its size is fixed, as are the atoms at its second interface, 12.5 Å away. The perfect crystal's cell has 96 sites, and meshes that are about as dense. A learned potential proposed the defect's forms and the hops between them, some of several atoms at once, from 4.5 Å into the Ru, where heights are negative, to 1.0 Å beyond the interface. The guest wasn't tried on the sites of the Si3N4 or inside that, where it may lie lower. An optimiser of ours then relaxed on r²SCAN's forces the forms that might be lowest, and the forms and saddles of the lowest routes, aiming at 0.03 eV/Å, on 2 k-points and with a Gaussian smearing of 0.25 eV. Those runs had no spin. Hops in which atoms pass from site to site in a ring round the cell were left out. Each relaxed hop was traced from end to end, in steps that move no atom by more than about 0.7 Å, so a short one may have no points but its ends and its top. No frequencies were calculated. Each energy is a single point on 16 k-points, with a search for lower electronic states, extrapolated from a smearing of 0.15 eV. There the program solves a few k-points and interpolates to the rest, and the search's trials take a coarser mesh. The other methods are such single points on r²SCAN's deciding structures, on 16 k-points, scaled to their own volume of Ru: PBEsol (480 eV, lengths × 0.9954) and RPBE (480 eV, lengths × 1.0116). Lengths, charges and moments are r²SCAN's. A route is a chain of hops that carries H on without end, at least partly along the named direction, and its migration barrier is its highest point over that defect's lowest form. Each activation energy counts from the lowest state in its own cell, so where the interface binds the mover it can have a higher one than the crystal and still carry more. An activation energy adds the cost of forming that defect from the lowest state of H in the same cell, with the host's atoms taken from or given to the perfect crystal. H was made to travel only as an interstitial.", "known_errors": "In random cases without a gap, a second search, twice as hard and on another potential, changed the easiest direction's value by 0.03 eV on average (2% of the mean value), and by over 0.1 eV in 4 of 32, and the other direction's by 0.02 eV on average (1% of the mean value), and by over 0.1 eV in 3 of 32. In tests, mostly of metals' grain boundaries, a new search in a cell of about twice the area changed the easiest direction's value by 0.15 eV on average (8% of the mean value), and by over 0.1 eV in 7 of 12, and the other direction's by 0.13 eV on average (6% of the mean value), and by over 0.1 eV in 3 of 11. One ordered boundary or interface at 0 K isn't a real one, which is more disordered and has many routes.", "lab_check": "This sort missed its lab check, of activation energies along wires' interfaces. Differences between liners or caps were off by 0.39 eV, or 128% of their measured size. Real liners and caps are often amorphous, and ours are crystals.", "clean_interface": {"method": "r²SCAN", "surface_cells_of_wire_and_partner": [25, 3], "angle_between_their_shortest_lattice_vectors_deg": 30.0, "wire_strain_percent": 0, "partner_principal_strains_percent": [2.6, 2.6], "wire_thickness_A": 12.5, "partner_thickness_A": 12.0, "wire_atoms_in_a_full_layer": 25, "wire_atoms_added_at_the_interface": 0, "wires_outer_layers": [{"atoms": 25, "spacing_from_the_partners_first_layer_A": 2.01}], "pairs_across_the_interface": {"Ru-N": {"shortest_A": 2.09, "within_2.6_A": {"pairs_per_nm2": 11.4, "mean_A": 2.26}}, "Ru-Si": {"shortest_A": 2.3, "within_3.08_A": {"pairs_per_nm2": 17.1, "mean_A": 2.69}}}, "work_of_separation_J_m2": 2.63, "work_of_parting_one_layer_within_the_wire_J_m2": 5.14, "found_by": "learned potentials' searches over translations and the number of the wire's atoms, with the lowest forms relaxed in r²SCAN. The orientation and termination were chosen, and the interface was kept sharp."}, "in_the_perfect_crystal": [{"defect": "H on a site", "searched": {"PET-MAD": {"starts": 5, "forms": 1}, "r²SCAN": {"forms": 1}}, "forms": [{"form": "A", "H": {"neighbours_A": {"Ru": [1.92, 1.93, 1.98, 1.98, 2.4]}, "next_atom_beyond_those_A": 3.05, "Voronoi_volume_A3": 11.5, "from_the_nearest_Ru_site_A": 1.4, "Bader_charge_e": -0.18}, "over_the_lowest_form_eV": {"r²SCAN": 0.0}}], "lowest_form_over_the_lowest_state_of_H_here_eV": {"r²SCAN": 2.39, "PBEsol": 2.6, "RPBE": 2.27}}, {"defect": "H as an interstitial", "searched": {"PET-MAD": {"starts": 23, "forms": 2, "paths": 16}, "r²SCAN": {"forms": 1, "paths": 1}}, "forms": [{"form": "A", "H": {"neighbours_A": {"Ru": [1.93, 1.93, 1.93, 1.93, 1.93, 1.93]}, "next_atom_beyond_those_A": 3.31, "Voronoi_volume_A3": 7.2, "Bader_charge_e": -0.23}, "over_the_lowest_form_eV": {"r²SCAN": 0.0}}], "lowest_form_over_the_lowest_state_of_H_here_eV": {"r²SCAN": 0.0, "PBEsol": 0.0, "RPBE": 0.0}, "main_hops": [{"hop": 1, "between_forms": ["A", "A"], "atoms_that_move_A": [["H", 2.13]], "H_at_the_top": {"neighbours_A": {"Ru": [1.67, 1.67, 1.67]}, "next_atom_beyond_those_A": 2.65, "Voronoi_volume_A3": 8.2, "Bader_charge_e": -0.23}, "top_over_its_two_ends_eV": {"r²SCAN": [0.52, 0.52]}, "top_over_the_lowest_form_eV": {"r²SCAN": 0.52}}], "lowest_route_in_any_direction": {"hops_in_a_repeat": 2, "repeat_A": 4.26, "highest_hop": 1, "migration_barrier_eV": {"r²SCAN": 0.52, "PBEsol": 0.58, "RPBE": 0.49}}}], "at_the_interface": [{"defect": "H on a site", "searched": {"PET-MAD": {"starts": 34, "forms": 18}, "r²SCAN": {"forms": 2}}, "forms": [{"form": "A", "H": {"height_A": -2.1, "neighbours_A": {"Ru": [1.81, 1.84, 1.86]}, "next_atom_beyond_those_A": 2.86, "Voronoi_volume_A3": 11.5, "from_the_nearest_Ru_site_A": 1.04, "Bader_charge_e": -0.2}, "over_the_lowest_form_eV": {"r²SCAN": 0.0}}, {"form": "B", "H": {"height_A": -1.56, "neighbours_A": {"Ru": [1.89, 1.98, 1.98, 2.03]}, "next_atom_beyond_those_A": 2.59, "Voronoi_volume_A3": 12.5, "from_the_nearest_Ru_site_A": 1.16, "Bader_charge_e": -0.18}, "over_the_lowest_form_eV": {"r²SCAN": 0.06}}], "lowest_form_over_the_lowest_state_of_H_here_eV": {"r²SCAN": 1.34, "PBEsol": 1.37, "RPBE": 1.26}}, {"defect": "H as an interstitial", "searched": {"PET-MAD": {"starts": 188, "forms": 63, "paths": 293}, "r²SCAN": {"forms": 8, "paths": 7, "further_tops_looked_at": 13}}, "forms": [{"form": "A", "H": {"height_A": -0.15, "neighbours_A": {"Ru": [1.83, 1.84, 1.84]}, "next_atom_beyond_those_A": 2.47, "Voronoi_volume_A3": 11.3, "Bader_charge_e": -0.24}, "over_the_lowest_form_eV": {"r²SCAN": 0.0}}, {"form": "B", "H": {"height_A": -0.01, "neighbours_A": {"Ru": [1.84, 1.84, 1.84]}, "next_atom_beyond_those_A": 2.34, "Voronoi_volume_A3": 10.4, "Bader_charge_e": -0.23}, "over_the_lowest_form_eV": {"r²SCAN": 0.23}}, {"form": "C", "H": {"height_A": -0.17, "neighbours_A": {"Ru": [1.8, 1.81, 1.87]}, "next_atom_beyond_those_A": 2.37, "Voronoi_volume_A3": 10.1, "Bader_charge_e": -0.23}, "over_the_lowest_form_eV": {"r²SCAN": 0.25}}, {"form": "D", "H": {"height_A": 1.19, "neighbours_A": {"N": [1.03]}, "next_atom_beyond_those_A": 2.14, "Voronoi_volume_A3": 12.7, "Bader_charge_e": 0.38}, "over_the_lowest_form_eV": {"r²SCAN": 0.26}}, {"form": "E", "H": {"height_A": 0.88, "neighbours_A": {"N": [1.03]}, "next_atom_beyond_those_A": 2.15, "Voronoi_volume_A3": 9.2, "Bader_charge_e": 0.35}, "over_the_lowest_form_eV": {"r²SCAN": 0.28}}, {"form": "F", "H": {"height_A": -0.03, "neighbours_A": {"Ru": [1.73, 1.79, 2.04]}, "next_atom_beyond_those_A": 2.45, "Voronoi_volume_A3": 12.1, "Bader_charge_e": -0.21}, "over_the_lowest_form_eV": {"r²SCAN": 0.33}}], "lowest_form_over_the_lowest_state_of_H_here_eV": {"r²SCAN": 0.0, "PBEsol": 0.0, "RPBE": 0.0}, "main_hops": [{"hop": 1, "between_forms": ["F", "C"], "atoms_that_move_A": [["H", 3.82]], "H_at_the_top": {"height_A": 0.24, "neighbours_A": {"Ru": [1.6], "Si": [1.73], "N": [1.98]}, "next_atom_beyond_those_A": 2.32, "Voronoi_volume_A3": 10.2, "Bader_charge_e": -0.37}, "top_over_its_two_ends_eV": {"r²SCAN": [0.22, 0.3]}, "top_over_the_lowest_form_eV": {"r²SCAN": 0.55}}, {"hop": 2, "between_forms": ["D", "F"], "atoms_that_move_A": [["H", 1.49]], "H_at_the_top": {"height_A": 0.43, "neighbours_A": {"N": [1.45]}, "next_atom_beyond_those_A": 1.83, "Voronoi_volume_A3": 11.3, "Bader_charge_e": 0.11}, "top_over_its_two_ends_eV": {"r²SCAN": [0.59, 0.51]}, "top_over_the_lowest_form_eV": {"r²SCAN": 0.85}}, {"hop": 3, "between_forms": ["D", "E"], "atoms_that_move_A": [["H", 2.42]], "H_at_the_top": {"height_A": 0.41, "neighbours_A": {"N": [1.07]}, "next_atom_beyond_those_A": 1.9, "Voronoi_volume_A3": 9.6, "Bader_charge_e": 0.28}, "top_over_its_two_ends_eV": {"r²SCAN": [0.61, 0.59]}, "top_over_the_lowest_form_eV": {"r²SCAN": 0.87}}, {"hop": 4, "between_forms": ["E", "B"], "atoms_that_move_A": [["H", 2.23]], "H_at_the_top": {"height_A": 0.12, "neighbours_A": {"N": [1.49]}, "next_atom_beyond_those_A": 1.84, "Voronoi_volume_A3": 9.5, "Bader_charge_e": 0.04}, "top_over_its_two_ends_eV": {"r²SCAN": [0.65, 0.69]}, "top_over_the_lowest_form_eV": {"r²SCAN": 0.93}}], "lowest_route_along_[2-1-10]": {"hops_in_a_repeat": 10, "repeat_A": {"[2-1-10]": 6.76, "[01-10]": 11.71}, "highest_hop": 4, "migration_barrier_eV": {"r²SCAN": 0.93, "PBEsol": 0.92, "RPBE": 0.85}}, "lowest_route_along_[01-10]": {"hops_in_a_repeat": 10, "repeat_A": {"[2-1-10]": 6.76, "[01-10]": 11.71}, "highest_hop": 4, "migration_barrier_eV": {"r²SCAN": 0.93, "PBEsol": 0.92, "RPBE": 0.85}}}], "result": {"in the perfect crystal": {"carried_in_r²SCAN_by": "H as an interstitial", "activation_energy_eV": {"r²SCAN": 0.52, "PBEsol": 0.58, "RPBE": 0.49}}, "along [2-1-10]": {"carried_in_r²SCAN_by": "H as an interstitial", "activation_energy_eV": {"r²SCAN": 0.93, "PBEsol": 0.92, "RPBE": 0.85}}, "along [01-10]": {"carried_in_r²SCAN_by": "H as an interstitial", "activation_energy_eV": {"r²SCAN": 0.93, "PBEsol": 0.92, "RPBE": 0.85}}, "segregation_energy_eV_negative_if_bound": {"r²SCAN": -0.71, "PBEsol": -0.63, "RPBE": -0.63}, "easiest_top_over_the_lowest_state_in_the_perfect_crystal_eV": {"r²SCAN": 0.21, "PBEsol": 0.29, "RPBE": 0.22}, "easiest_direction_less_the_perfect_crystal_eV": {"r²SCAN": 0.41, "PBEsol": 0.33, "RPBE": 0.35}, "agreement": "The methods agree on the sign. In r²SCAN, PBEsol and RPBE the activation energy is higher along the interface. They span 0.08 eV, or 20% of the largest.", "with_the_segregation_energy_counted": {"about": "That difference plus the segregation energy is the change in the activation energy of the flux of H, while it's dilute and in equilibrium with the perfect crystal. A strongly bound one soon fills its sites, and then gains less.", "easiest_direction_less_the_perfect_crystal_eV": {"r²SCAN": -0.31, "PBEsol": -0.3, "RPBE": -0.27}, "agreement": "The methods agree on the sign. In r²SCAN, PBEsol and RPBE that flux has a lower activation energy along the interface. They span 0.04 eV, or 13% of the largest."}, "log10_rates": {"about": "The common logarithm of (kT/h) exp(−E/kT), per second, with that activation energy as E. The prefactor is assumed, and entropies and correlation are left out, so it may be off by a few powers of ten.", "at_100_C": {"easiest direction": {"r²SCAN": 0.3, "PBEsol": 0.5, "RPBE": 1.4, "spread": 1.1}, "perfect crystal": {"r²SCAN": 5.9, "PBEsol": 5.1, "RPBE": 6.3, "spread": 1.2}}, "at_400_C": {"easiest direction": {"r²SCAN": 6.2, "PBEsol": 6.3, "RPBE": 6.8, "spread": 0.6}, "perfect crystal": {"r²SCAN": 9.3, "PBEsol": 8.8, "RPBE": 9.5, "spread": 0.7}}}}, "structures": {"of": "H as an interstitial, at the interface, relaxed in r²SCAN", "cell_A": [[13.5215, 0.0, 0.0], [-6.7608, 11.71, 0.0], [0.0, 0.0, 24.551]], "interface_at_z_A": 12.28, "symbols": "Ru Ru Ru Ru Ru Ru Ru Ru Ru Ru Ru Ru Ru Ru Ru Ru Ru Ru Ru Ru Ru Ru Ru Ru Ru Si Si Si N N N N Si Si Si N N N N Si Si Si N N N N Si Si Si N N N N Si Si Si N N N N Si Si Si N N N N Ru Ru Ru Ru Ru Ru Ru Ru Ru Ru Ru Ru Ru Ru Ru Ru Ru Ru Ru Ru Ru Ru Ru Ru Ru Ru Ru Ru Ru Ru Ru Ru Ru Ru Ru Ru Ru Ru Ru Ru Ru Ru Ru Ru Ru Ru Ru Ru Ru Ru Ru Ru Ru Ru Ru Ru Ru Ru Ru Ru Ru Ru Ru Ru Ru Ru Ru Ru Ru Ru Ru Ru Ru Ru Ru Ru Ru Ru Ru Ru Ru Ru Ru Ru Ru Ru Ru Ru Ru Ru Ru Ru Ru Ru Ru Ru Ru Ru Ru Ru Ru Ru Ru Ru Ru Ru Ru Ru Ru Ru Ru Ru Ru Ru Ru Ru Ru Ru Ru Ru Ru Ru Ru Ru Ru Si Si Si N N N N Si Si Si N N N N Si Si Si N N N N Si Si Si N N N N Si Si Si N N N N Si Si Si N N N N Si Si Si N N N N Si Si Si N N N N Si Si Si N N N N Si Si Si N N N N Si Si Si N N N N Si Si Si N N N N Si Si Si N N N N Si Si Si N N N N Si Si Si N N N N Si Si Si N N N N Si Si Si N N N N Si Si Si N N N N H", "lowest_form_A": [[4.95, 10.17, 0.68], [10.39, 0.82, 0.84], [9.0, 3.11, 0.68], [7.59, 5.4, 0.71], [6.31, 7.77, 0.62], [-5.88, 10.24, 0.71], [-0.46, 0.89, 0.66], [-1.81, 3.14, 0.74], [-3.13, 5.49, 0.62], [-4.51, 7.81, 0.79], [-3.19, 10.16, 0.62], [2.24, 0.79, 0.64], [0.85, 3.18, 0.82], [-0.44, 5.47, 0.64], [-1.72, 7.78, 0.71], [-0.43, 10.15, 0.68], [4.94, 0.76, 0.74], [3.58, 3.05, 0.82], [2.33, 5.48, 0.82], [1.0, 7.76, 0.66], [2.27, 10.11, 0.84], [7.61, 0.78, 0.84], [6.22, 3.07, 0.66], [4.96, 5.45, 0.64], [3.63, 7.81, 0.74], [5.56, 6.4, 21.94], [5.19, 9.4, 21.88], [2.72, 7.6, 21.95], [4.49, 7.79, 22.01], [11.28, 1.07, 21.82], [6.95, 1.43, 21.82], [2.04, 9.21, 21.82], [-1.22, 10.32, 21.88], [5.22, 1.65, 21.95], [-4.0, 11.5, 21.94], [4.5, 0.03, 22.01], [4.53, 5.0, 21.82], [0.17, 5.33, 21.82], [2.06, 1.39, 21.82], [-1.19, 2.46, 21.95], [-1.56, 5.52, 21.94], [9.54, 3.7, 21.88], [-2.23, 3.9, 22.01], [-2.26, 8.89, 21.8], [6.95, 9.22, 21.8], [8.83, 5.32, 21.8], [7.97, 1.47, 23.22], [1.5, 10.07, 23.22], [10.8, 0.17, 23.22], [9.01, 0.0, 23.22], [2.04, 6.82, 23.37], [6.61, 6.43, 23.38], [4.72, 10.33, 23.2], [1.08, 5.34, 23.28], [1.6, 2.17, 23.28], [4.08, 4.2, 23.28], [2.25, 3.9, 23.21], [-4.5, 10.58, 23.38], [-0.18, 10.26, 23.2], [4.88, 2.63, 23.37], [7.9, 9.18, 23.23], [8.38, 6.16, 23.23], [-2.76, 8.08, 23.23], [-4.51, 7.81, 23.18], [8.97, 2.83, 23.2], [-0.17, 2.26, 23.37], [-2.11, 6.41, 23.38], [3.63, 10.94, 2.86], [8.99, 1.58, 2.86], [7.65, 3.89, 2.76], [6.31, 6.27, 2.84], [4.99, 8.6, 2.74], [6.3, 10.95, 2.76], [11.74, 1.58, 2.79], [10.34, 3.92, 2.74], [9.01, 6.2, 2.76], [7.63, 8.61, 2.76], [-4.49, 10.92, 2.84], [0.92, 1.54, 2.78], [-0.49, 3.94, 2.81], [-1.82, 6.24, 2.84], [-3.12, 8.61, 2.76], [-1.8, 10.9, 2.74], [3.6, 1.51, 2.81], [2.25, 3.9, 2.82], [0.88, 6.25, 2.78], [-0.43, 8.59, 2.76], [0.9, 10.9, 2.86], [6.29, 1.57, 2.79], [4.97, 3.93, 2.78], [3.66, 6.26, 2.81], [2.26, 8.57, 2.79], [4.97, 10.14, 4.92], [10.37, 0.8, 4.93], [9.02, 3.14, 4.92], [7.67, 5.46, 4.91], [6.3, 7.82, 4.92], [7.65, 10.15, 4.91], [-0.45, 0.78, 4.93], [11.71, 3.12, 4.93], [10.36, 5.45, 4.92], [-4.51, 7.81, 4.91], [-3.14, 10.15, 4.92], [2.25, 0.78, 4.91], [0.89, 3.12, 4.92], [-0.45, 5.47, 4.91], [-1.8, 7.82, 4.9], [-0.47, 10.14, 4.92], [4.96, 0.77, 4.93], [3.62, 3.12, 4.93], [2.25, 5.48, 4.93], [0.9, 7.81, 4.93], [2.26, 10.14, 4.93], [7.65, 0.78, 4.93], [6.31, 3.12, 4.93], [4.96, 5.46, 4.91], [3.61, 7.82, 4.93], [3.6, 10.93, 7.09], [9.02, 1.56, 7.09], [7.67, 3.9, 7.07], [6.32, 6.24, 7.08], [4.94, 8.59, 7.07], [6.3, 10.93, 7.06], [11.74, 1.55, 7.09], [10.38, 3.89, 7.07], [9.02, 6.26, 7.05], [7.68, 8.58, 7.05], [-4.51, 10.93, 7.08], [0.9, 1.57, 7.09], [-0.44, 3.89, 7.09], [-1.8, 6.26, 7.08], [-3.17, 8.59, 7.05], [-1.79, 10.95, 7.07], [3.61, 1.58, 7.09], [2.26, 3.91, 7.04], [0.91, 6.25, 7.09], [-0.45, 8.6, 7.07], [0.9, 10.94, 7.09], [6.32, 1.58, 7.09], [4.96, 3.9, 7.09], [3.59, 6.24, 7.09], [2.24, 8.58, 7.09], [4.95, 10.15, 9.21], [10.38, 0.77, 9.22], [9.02, 3.11, 9.21], [7.72, 5.46, 9.15], [6.32, 7.82, 9.14], [7.62, 10.1, 9.15], [-0.43, 0.75, 9.25], [-1.74, 3.08, 9.21], [10.36, 5.47, 9.14], [-4.51, 7.81, 9.23], [-3.15, 10.14, 9.15], [2.25, 0.81, 9.16], [0.9, 3.09, 9.26], [-0.43, 5.46, 9.16], [-1.82, 7.86, 9.15], [-0.44, 10.16, 9.2], [4.96, 0.85, 9.21], [3.63, 3.14, 9.26], [2.23, 5.48, 9.26], [0.86, 7.81, 9.24], [2.24, 10.15, 9.22], [7.67, 0.79, 9.22], [6.33, 3.16, 9.25], [4.94, 5.45, 9.16], [3.54, 7.78, 9.21], [3.55, 10.94, 11.26], [9.04, 1.51, 11.26], [7.68, 4.0, 11.32], [6.36, 6.26, 11.11], [4.9, 8.48, 11.22], [6.38, 10.87, 11.32], [11.72, 1.42, 11.29], [10.5, 3.91, 11.22], [9.04, 6.15, 11.33], [7.57, 8.61, 11.33], [-4.52, 10.89, 11.11], [0.97, 1.51, 11.36], [-0.35, 3.9, 11.38], [-1.83, 6.28, 11.11], [-3.08, 8.66, 11.33], [-1.87, 11.04, 11.22], [3.57, 1.65, 11.38], [2.26, 3.9, 11.26], [0.83, 6.22, 11.36], [-0.54, 8.56, 11.32], [0.94, 10.98, 11.26], [6.43, 1.64, 11.28], [4.97, 3.99, 11.36], [3.55, 6.16, 11.38], [2.13, 8.65, 11.29], [5.63, 6.38, 13.28], [5.29, 9.54, 13.31], [2.86, 7.55, 13.33], [4.63, 7.88, 13.36], [11.31, 1.21, 13.32], [6.82, 1.38, 13.32], [2.16, 9.12, 13.32], [-1.15, 10.17, 13.31], [5.11, 1.55, 13.33], [-4.05, 11.45, 13.28], [-2.25, 11.57, 13.36], [4.51, 5.03, 13.22], [0.15, 5.3, 13.22], [2.1, 1.39, 13.22], [-1.21, 2.61, 13.33], [-1.58, 5.59, 13.28], [9.38, 3.72, 13.31], [11.14, 3.98, 13.36], [-2.15, 8.77, 13.24], [7.0, 9.37, 13.24], [8.67, 5.28, 13.24], [7.92, 1.39, 14.63], [1.6, 10.07, 14.63], [10.76, 0.26, 14.63], [9.01, 0.0, 14.55], [2.27, 6.7, 14.72], [6.56, 6.38, 14.75], [4.74, 10.37, 14.71], [1.2, 5.3, 14.62], [1.57, 2.3, 14.62], [3.99, 4.12, 14.62], [2.25, 3.9, 14.52], [-4.51, 10.65, 14.75], [-0.16, 10.23, 14.71], [4.67, 2.49, 14.72], [7.99, 9.25, 14.65], [8.28, 6.2, 14.65], [-2.75, 7.97, 14.65], [-4.51, 7.81, 14.6], [8.94, 2.83, 14.71], [-0.18, 2.52, 14.72], [-2.04, 6.39, 14.75], [5.54, 6.38, 16.14], [5.22, 9.44, 16.12], [2.74, 7.62, 16.14], [4.5, 7.82, 16.11], [11.27, 1.06, 16.11], [6.97, 1.43, 16.11], [2.04, 9.23, 16.11], [-1.2, 10.28, 16.12], [5.22, 1.62, 16.14], [-4.0, 11.53, 16.14], [4.52, 0.0, 16.11], [4.51, 4.94, 16.1], [0.23, 5.34, 16.1], [2.02, 1.43, 16.1], [-1.2, 2.47, 16.14], [-1.53, 5.51, 16.14], [9.5, 3.71, 16.12], [11.26, 3.89, 16.11], [-2.24, 8.85, 16.1], [6.98, 9.25, 16.1], [8.78, 5.33, 16.1], [7.97, 1.43, 17.54], [1.54, 10.09, 17.54], [10.77, 0.2, 17.54], [9.01, 0.0, 17.53], [2.24, 6.77, 17.58], [6.53, 6.36, 17.58], [4.74, 10.29, 17.56], [1.21, 5.33, 17.54], [1.54, 2.29, 17.54], [4.01, 4.09, 17.54], [2.25, 3.9, 17.52], [-4.52, 10.68, 17.58], [-0.22, 10.26, 17.56], [4.74, 2.48, 17.58], [7.97, 9.24, 17.53], [8.3, 6.19, 17.53], [-2.75, 7.99, 17.53], [-4.51, 7.81, 17.52], [9.0, 2.87, 17.56], [-0.22, 2.46, 17.58], [-2.02, 6.38, 17.58], [5.55, 6.38, 19.02], [5.22, 9.42, 18.99], [2.75, 7.62, 19.03], [4.5, 7.8, 19.03], [11.29, 1.04, 18.98], [6.98, 1.45, 18.98], [2.01, 9.22, 18.98], [-1.21, 10.29, 18.99], [5.22, 1.62, 19.03], [-4.01, 11.52, 19.02], [4.5, 0.0, 19.03], [4.52, 4.94, 18.98], [0.22, 5.35, 18.98], [2.02, 1.42, 18.98], [-1.21, 2.48, 19.03], [-1.54, 5.52, 19.02], [9.51, 3.72, 18.99], [-2.25, 3.9, 19.03], [-2.24, 8.84, 18.97], [6.98, 9.26, 18.97], [8.78, 5.33, 18.97], [7.98, 1.44, 20.41], [1.53, 10.09, 20.41], [10.78, 0.18, 20.41], [9.01, 0.0, 20.44], [2.24, 6.76, 20.47], [6.54, 6.38, 20.47], [4.73, 10.28, 20.42], [1.21, 5.33, 20.42], [1.54, 2.29, 20.42], [4.01, 4.1, 20.42], [2.25, 3.9, 20.44], [-4.51, 10.67, 20.47], [-0.23, 10.28, 20.42], [4.74, 2.49, 20.47], [7.98, 9.24, 20.4], [8.3, 6.2, 20.4], [-2.75, 7.99, 20.4], [-4.51, 7.81, 20.42], [9.02, 2.87, 20.42], [-0.22, 2.46, 20.47], [-2.03, 6.38, 20.47], [9.02, 7.81, 12.12]], "top_of_the_easiest_route_A": [[4.95, 10.17, 0.68], [10.39, 0.82, 0.84], [9.0, 3.11, 0.68], [7.59, 5.4, 0.71], [6.31, 7.77, 0.62], [-5.88, 10.24, 0.71], [-0.46, 0.89, 0.66], [-1.81, 3.14, 0.74], [-3.13, 5.49, 0.62], [-4.51, 7.81, 0.79], [-3.19, 10.16, 0.62], [2.24, 0.79, 0.64], [0.85, 3.18, 0.82], [-0.44, 5.47, 0.64], [-1.72, 7.78, 0.71], [-0.43, 10.15, 0.68], [4.94, 0.76, 0.74], [3.58, 3.05, 0.82], [2.33, 5.48, 0.82], [1.0, 7.76, 0.66], [2.27, 10.11, 0.84], [7.61, 0.78, 0.84], [6.22, 3.07, 0.66], [4.96, 5.45, 0.64], [3.63, 7.81, 0.74], [5.56, 6.4, 21.94], [5.19, 9.4, 21.88], [2.72, 7.6, 21.95], [4.49, 7.79, 22.01], [11.28, 1.07, 21.82], [6.95, 1.43, 21.82], [2.04, 9.21, 21.82], [-1.22, 10.32, 21.88], [5.22, 1.65, 21.95], [-4.0, 11.5, 21.94], [4.5, 0.03, 22.01], [4.53, 5.0, 21.82], [0.17, 5.33, 21.82], [2.06, 1.39, 21.82], [-1.19, 2.46, 21.95], [-1.56, 5.52, 21.94], [9.54, 3.7, 21.88], [-2.23, 3.9, 22.01], [-2.26, 8.89, 21.8], [6.95, 9.22, 21.8], [8.83, 5.32, 21.8], [7.97, 1.47, 23.22], [1.5, 10.07, 23.22], [10.8, 0.17, 23.22], [9.01, 0.0, 23.22], [2.04, 6.82, 23.37], [6.61, 6.43, 23.38], [4.72, 10.33, 23.2], [1.08, 5.34, 23.28], [1.6, 2.17, 23.28], [4.08, 4.2, 23.28], [2.25, 3.9, 23.21], [-4.5, 10.58, 23.38], [-0.18, 10.26, 23.2], [4.88, 2.63, 23.37], [7.9, 9.18, 23.23], [8.38, 6.16, 23.23], [-2.76, 8.08, 23.23], [-4.51, 7.81, 23.18], [8.97, 2.83, 23.2], [-0.17, 2.26, 23.37], [-2.11, 6.41, 23.38], [3.64, 10.94, 2.86], [9.0, 1.58, 2.86], [7.65, 3.89, 2.76], [6.32, 6.27, 2.84], [4.99, 8.6, 2.74], [6.3, 10.95, 2.76], [11.74, 1.58, 2.79], [10.34, 3.92, 2.74], [9.02, 6.2, 2.76], [7.63, 8.61, 2.76], [-4.48, 10.92, 2.84], [0.92, 1.54, 2.78], [-0.49, 3.94, 2.81], [-1.82, 6.24, 2.84], [-3.11, 8.61, 2.76], [-1.8, 10.9, 2.74], [3.6, 1.51, 2.81], [2.26, 3.91, 2.82], [0.88, 6.25, 2.78], [-0.43, 8.59, 2.76], [0.9, 10.9, 2.86], [6.29, 1.57, 2.79], [4.97, 3.93, 2.78], [3.66, 6.27, 2.81], [2.26, 8.57, 2.79], [4.98, 10.14, 4.92], [10.37, 0.8, 4.93], [9.02, 3.14, 4.92], [7.67, 5.46, 4.9], [6.31, 7.82, 4.92], [7.66, 10.15, 4.9], [-0.45, 0.78, 4.92], [11.71, 3.12, 4.93], [10.36, 5.46, 4.92], [-4.5, 7.81, 4.9], [-3.14, 10.15, 4.92], [2.25, 0.78, 4.91], [0.89, 3.12, 4.92], [-0.45, 5.47, 4.91], [-1.8, 7.82, 4.9], [-0.47, 10.14, 4.92], [4.96, 0.77, 4.93], [3.62, 3.12, 4.93], [2.26, 5.48, 4.93], [0.91, 7.81, 4.93], [2.26, 10.14, 4.93], [7.65, 0.78, 4.94], [6.31, 3.12, 4.93], [4.97, 5.46, 4.91], [3.61, 7.82, 4.94], [3.61, 10.93, 7.08], [9.03, 1.57, 7.09], [7.68, 3.9, 7.07], [6.32, 6.24, 7.08], [4.95, 8.59, 7.07], [6.31, 10.93, 7.06], [11.75, 1.56, 7.09], [10.38, 3.89, 7.07], [9.03, 6.26, 7.05], [7.68, 8.58, 7.04], [-4.5, 10.93, 7.08], [0.91, 1.57, 7.09], [-0.43, 3.89, 7.09], [-1.79, 6.26, 7.08], [-3.16, 8.59, 7.05], [-1.78, 10.95, 7.07], [3.62, 1.58, 7.09], [2.26, 3.91, 7.04], [0.91, 6.25, 7.09], [-0.44, 8.6, 7.06], [0.9, 10.94, 7.09], [6.32, 1.59, 7.09], [4.96, 3.9, 7.09], [3.6, 6.24, 7.09], [2.24, 8.59, 7.09], [4.96, 10.15, 9.2], [10.38, 0.78, 9.2], [9.02, 3.12, 9.21], [7.73, 5.46, 9.15], [6.33, 7.82, 9.15], [7.63, 10.1, 9.15], [-0.42, 0.75, 9.24], [-1.74, 3.09, 9.21], [10.36, 5.47, 9.15], [-4.5, 7.81, 9.23], [-3.14, 10.14, 9.15], [2.26, 0.81, 9.16], [0.91, 3.09, 9.26], [-0.42, 5.46, 9.16], [-1.82, 7.87, 9.15], [-0.43, 10.16, 9.21], [4.97, 0.85, 9.21], [3.64, 3.14, 9.27], [2.23, 5.48, 9.26], [0.87, 7.8, 9.25], [2.25, 10.16, 9.21], [7.68, 0.8, 9.21], [6.34, 3.16, 9.25], [4.95, 5.45, 9.16], [3.55, 7.78, 9.21], [3.62, 10.96, 11.27], [9.06, 1.52, 11.26], [7.7, 4.0, 11.34], [6.37, 6.27, 11.11], [4.91, 8.47, 11.22], [6.38, 10.86, 11.32], [11.74, 1.44, 11.28], [10.51, 3.92, 11.22], [9.05, 6.2, 11.31], [7.61, 8.6, 11.31], [-4.51, 10.88, 11.11], [0.98, 1.51, 11.36], [-0.34, 3.9, 11.38], [-1.83, 6.28, 11.11], [-3.11, 8.64, 11.31], [-1.86, 11.04, 11.22], [3.57, 1.66, 11.38], [2.26, 3.9, 11.26], [0.83, 6.22, 11.36], [-0.54, 8.57, 11.32], [0.93, 11.0, 11.28], [6.44, 1.64, 11.28], [4.98, 3.99, 11.36], [3.55, 6.16, 11.38], [2.14, 8.62, 11.28], [5.63, 6.39, 13.28], [5.29, 9.54, 13.3], [2.86, 7.53, 13.33], [4.63, 7.89, 13.35], [11.29, 1.22, 13.32], [6.82, 1.37, 13.32], [2.12, 9.08, 13.4], [-1.15, 10.16, 13.32], [5.11, 1.55, 13.33], [-4.05, 11.45, 13.28], [-2.25, 11.56, 13.36], [4.51, 5.03, 13.22], [0.15, 5.29, 13.22], [2.1, 1.39, 13.22], [-1.22, 2.6, 13.33], [-1.59, 5.59, 13.28], [9.37, 3.72, 13.31], [11.13, 3.98, 13.36], [-2.15, 8.77, 13.23], [7.0, 9.37, 13.22], [8.66, 5.28, 13.22], [7.91, 1.39, 14.63], [1.57, 10.07, 14.68], [10.76, 0.25, 14.63], [9.0, -0.01, 14.57], [2.27, 6.69, 14.73], [6.55, 6.38, 14.74], [4.74, 10.36, 14.71], [1.2, 5.3, 14.62], [1.56, 2.29, 14.62], [3.99, 4.11, 14.62], [2.25, 3.9, 14.52], [-4.52, 10.65, 14.74], [-0.17, 10.23, 14.73], [4.67, 2.49, 14.72], [7.99, 9.24, 14.64], [8.27, 6.2, 14.64], [-2.76, 7.97, 14.64], [-4.51, 7.81, 14.58], [8.93, 2.83, 14.71], [-0.18, 2.51, 14.72], [-2.05, 6.39, 14.75], [5.53, 6.38, 16.14], [5.22, 9.44, 16.12], [2.74, 7.61, 16.15], [4.5, 7.82, 16.11], [11.26, 1.06, 16.11], [6.97, 1.42, 16.12], [2.03, 9.22, 16.14], [-1.22, 10.28, 16.13], [5.22, 1.62, 16.14], [-4.01, 11.53, 16.14], [4.51, 0.0, 16.12], [4.51, 4.94, 16.1], [0.22, 5.34, 16.1], [2.02, 1.43, 16.1], [-1.21, 2.47, 16.14], [-1.54, 5.51, 16.14], [9.49, 3.71, 16.12], [11.26, 3.89, 16.11], [-2.26, 8.85, 16.1], [6.98, 9.25, 16.09], [8.78, 5.33, 16.09], [7.96, 1.42, 17.54], [1.53, 10.09, 17.56], [10.77, 0.19, 17.54], [9.01, -0.0, 17.54], [2.24, 6.76, 17.59], [6.53, 6.36, 17.58], [4.74, 10.29, 17.56], [1.21, 5.33, 17.54], [1.53, 2.29, 17.54], [4.01, 4.09, 17.54], [2.25, 3.9, 17.52], [-4.53, 10.68, 17.58], [-0.23, 10.26, 17.56], [4.74, 2.48, 17.58], [7.97, 9.24, 17.53], [8.29, 6.19, 17.53], [-2.76, 7.99, 17.53], [-4.51, 7.81, 17.52], [8.99, 2.87, 17.55], [-0.22, 2.46, 17.58], [-2.02, 6.38, 17.58], [5.54, 6.38, 19.02], [5.22, 9.42, 18.99], [2.74, 7.61, 19.03], [4.5, 7.8, 19.03], [11.28, 1.03, 18.98], [6.98, 1.45, 18.98], [2.01, 9.22, 18.99], [-1.22, 10.29, 19.0], [5.22, 1.62, 19.03], [-4.02, 11.52, 19.02], [4.5, 0.0, 19.03], [4.52, 4.94, 18.98], [0.22, 5.35, 18.98], [2.01, 1.42, 18.98], [-1.21, 2.48, 19.03], [-1.54, 5.52, 19.02], [9.51, 3.72, 18.99], [-2.25, 3.9, 19.03], [-2.24, 8.84, 18.97], [6.98, 9.25, 18.97], [8.77, 5.32, 18.97], [7.97, 1.44, 20.41], [1.52, 10.1, 20.41], [10.78, 0.18, 20.41], [9.01, 0.0, 20.44], [2.24, 6.76, 20.47], [6.54, 6.37, 20.47], [4.73, 10.27, 20.42], [1.21, 5.33, 20.42], [1.54, 2.29, 20.42], [4.01, 4.1, 20.42], [2.25, 3.9, 20.44], [-4.51, 10.67, 20.47], [-0.23, 10.28, 20.42], [4.73, 2.49, 20.47], [7.97, 9.23, 20.4], [8.3, 6.19, 20.4], [-2.76, 7.99, 20.4], [-4.51, 7.81, 20.42], [9.02, 2.87, 20.42], [-0.22, 2.46, 20.47], [-2.03, 6.38, 20.47], [2.42, 10.13, 12.4]]}, "run_times": ["search for forms and paths on the learned potential PET-MAD, 15 runs (96 to 319 atoms): 2 to 7,034 s each on 8 vCPUs (AMD EPYC, Intel Xeon).", "search for forms and paths on the learned potential PET-MAD (319 atoms): 14,991 s on 16 vCPUs (AMD EPYC).", "r²SCAN relaxations of forms, paths and saddles in the DFT code, 21 runs (318 to 319 atoms): 260 to 7,201 s each on 16 vCPUs (AMD EPYC, AMD EPYC 9755, Intel Xeon, Intel Xeon 6975P-C).", "r²SCAN single point, with a search for lower electronic states, in the DFT code, 12 runs (318 to 319 atoms): 101 to 111 s each on one H100.", "PBEsol stresses of the perfect crystal, for its lattice, in the DFT code (2 atoms): 13 s on 16 vCPUs (AMD EPYC).", "PBEsol single point, with a search for lower electronic states, in the DFT code, 4 runs (318 to 319 atoms): 54 to 57 s each on one H100.", "RPBE stresses of the perfect crystal, for its lattice, in the DFT code (2 atoms): 13 s on 16 vCPUs (AMD EPYC).", "RPBE single point, with a search for lower electronic states, in the DFT code, 4 runs (318 to 319 atoms): 57 to 76 s each on one H100.", "r²SCAN single point, with a search for lower electronic states, in the DFT code (318 atoms): 100 s on one H200.", "PBEsol single point, with a search for lower electronic states, in the DFT code (318 atoms): 60 s on one H200.", "RPBE single point, with a search for lower electronic states, in the DFT code (318 atoms): 60 s on one H200.", "r²SCAN relaxations of forms, paths and saddles in the DFT code, 3 runs (96 to 97 atoms): 325 to 997 s each on 8 vCPUs (AMD EPYC, Intel Xeon).", "r²SCAN single point, with a search for lower electronic states, in the DFT code, 4 runs (96 to 97 atoms): 584 to 987 s each on 8 vCPUs (AMD EPYC, Intel Xeon).", "PBEsol single point, with a search for lower electronic states, in the DFT code, 4 runs (96 to 97 atoms): 355 to 1,461 s each on 8 vCPUs (AMD EPYC, Intel Xeon).", "RPBE single point, with a search for lower electronic states, in the DFT code, 4 runs (96 to 97 atoms): 338 to 732 s each on 8 vCPUs (AMD EPYC, Intel Xeon)."]}